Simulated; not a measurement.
{"material": "Ia-3 Y₂O₃(110) on Pm-3m K₃AuO(110)", "family": "junctions of semiconductors and insulators", "design": {"substrate": "K3AuO", "film": "Y2O3", "fit": 1}, "method": "One abrupt interface between two stoichiometric slabs in vacuum, at 0 K, with the film strained to the substrate. Indices are on the axes of each space group's standard setting. Each crystal was relaxed beforehand in r²SCAN+rVV10 in VASP. The learned potential PET-MAD ranked its faces and endings, and with D3 chose the arrangement, and but for magnetic metals and some other magnets set the film's thinning and inner displacements and each slab's far face, which DFT holds as they are. r²SCAN+rVV10 in our DFT code (PAW, 480 eV, dipole correction) relaxed up to 6 Å on each side of the interface, and the same atoms of each slab alone, for up to three pairs of endings. The values are those of the pair with the highest work of separation less the cost of its two cuts, which is the potential's less what the bare slabs gain in DFT. Band edges are those of the unstrained bulk crystals in HSE06, plus any spin–orbit shift from r²SCAN in VASP, lined up by the atoms' potentials in each slab's middle, and followed to the interface along any field there.", "check_against_measurements": {"summary": "The valence offsets were compared with published measurements on 103 pairs, whatever face was measured, and the conduction offsets on 40, many of them derived from measured gaps. They were 0.91 and 0.93 eV off (root mean square). Half of the valence offsets were within 0.38 eV, but 19 missed by over 1 eV, and the worst by 3.9 eV. Sorted afterwards, those with a face that is said to be made neutral by a partly filled plane, or with a warning of a field, did no better than predicting no change, and those with a gap of over 6 eV were about 1.2 eV off. The work and the dipole are unchecked. About a fifth of the library was added after this comparison: most of its magnets, ordered alloys and semimetals, every crystal of over 24 atoms, and those with Pr, Nd or a noble gas.", "properties": {"valence offset": {"bar": "missed, with a mean error in a change of 0.92 eV, against a bar of 0.35 and 1.76 for predicting no change", "least_change_taken_as_resolved": "0.95 eV"}, "conduction offset": {"bar": "missed, with a mean error in a change of 0.70 eV, against a bar of 0.35 and 1.42 for predicting no change", "least_change_taken_as_resolved": "0.95 eV"}}}, "warnings": ["Only those faces of Y₂O₃ that have small cells were tried, so it may have one of lower energy.", "Nothing tests how far the two crystals would react in time, or whether this interface could be grown. Other faces, endings or oxygen contents can give very different values."], "caution": "Some of these results are doubtful; see the notes after them.", "substrate": {"formula": "K3AuO", "space_group": "Pm-3m", "lattice_lengths_A": [5.185, 5.185, 5.185], "face": "(110)", "cells_in_the_ending": 1, "outer_planes_before_relaxing": "K, KAuO at 1.8 Å (the cut goes through a plane of K₂, and leaves it partly filled, with K)", "on_the_relaxed_bare_face": "each element's outermost atom lies at a depth of 0.0 Å for K, 1.4 Å for O and 1.6 Å for Au", "hse06_gap_eV": 1.41, "r2scan_rvv10_gap_without_spin_orbit_coupling_eV": 0.65, "spin_orbit_coupling_included": true, "bare_ionisation_energy_eV": 2.36, "bare_electron_affinity_eV": 0.96}, "film": {"formula": "Y2O3", "space_group": "Ia-3", "lattice_lengths_A": [10.585, 10.585, 10.585], "face": "(110)", "cells_in_the_ending": 1, "outer_planes_before_relaxing": "Y₃O₃, YO₃ at 0.4 Å, YO₃ at 1.9 Å, Y₃O₂ at 2.2 Å", "on_the_relaxed_bare_face": "each element's outermost atom lies at a depth of 0.0 Å for O and 0.0 Å for Y", "note": "The lattice lengths are the unstrained crystal's, and the bare levels the strained film's.", "hse06_gap_eV": 5.68, "r2scan_rvv10_gap_without_spin_orbit_coupling_eV": 4.61, "spin_orbit_coupling_included": true, "bare_ionisation_energy_eV": 5.88, "bare_electron_affinity_eV": 0.2}, "fit": "1 cell of Y₂O₃(110) on 2 of K₃AuO(110), with [1-11] along [1-11], in 76.1 Å² and 160 atoms; the film is strained by −2.0% and −2.0% in the plane and +1.9% along its normal", "values": {"valence_offset_eV": -0.93, "conduction_offset_eV": 3.34, "work_of_separation_J_per_m2": 1.1, "shortest_distance_across_A": 2.17, "interface_dipole_eV": 2.59, "alignment": "straddling (type I), with the lower conduction edge in K₃AuO and the higher valence edge in K₃AuO"}, "standard_errors": {}, "definitions": {"valence_offset_eV": "The film's valence edge less the substrate's.", "conduction_offset_eV": "The film's conduction edge less the substrate's.", "work_of_separation_J_per_m2": "The energy to part the interface into two relaxed slabs, with the film still strained.", "shortest_distance_across_A": "The shortest distance between an atom of the substrate and one of the film.", "interface_dipole_eV": "How far joining raises the film's levels against the substrate's, from where a common vacuum level puts them."}, "search": ["the learned potential PET-MAD, with D3's dispersion, relaxed 32 placings of 2 pairs of endings, and has a work of separation of 1.17 J/m² for this one", "K₃AuO ends, before relaxing and in one cell of its face, in K, KAuO at 1.8 Å (the cut goes through a plane of K₂, and leaves it partly filled, with K)", "Y₂O₃ ends, before relaxing and in one cell of its face, in Y₃O₃, YO₃ at 0.4 Å, YO₃ at 1.9 Å, Y₃O₂ at 2.2 Å"], "other_endings": ["in the same DFT with Y₂O₃ ending in YO₃, Y₃O₂ at 0.4 Å, O at 0.6 Å, Y₃O₃ at 2.1 Å, which ranks 0.05 J/m² behind: valence offset −0.53 eV, conduction offset +3.74 eV, dipole +3.17 eV and work of separation 1.05 J/m², with a bare ionisation energy of 6.06 eV for Y₂O₃ and Y–O nearest across (its joined cell's furthest atom, of Au, moved 3.83 Å; less sure, for a rearranged joined cell and the start of a reaction or of mixing)"], "bonding": "shortest distance across 2.17 Å (Y–O, the film's atom first); contacts within 1.17 times their covalent radii and 0.7 Å of both atoms' shortest: Y–O 2.6 per nm² at 2.17–2.29 Å, O–K 9.2 per nm² at 2.46–2.87 Å, Y–K 1.3 per nm² at 3.11 Å, Y–Au 2.6 per nm² at 3.16–3.41 Å", "structure": {"cell_A": [[5.185, 7.333, 0.0], [-5.185, 7.333, 0.0], [0.0, 0.0, 53.76]], "symbols": "K K Au O K K K Au O K K K Au O K K K Au O K K K Au O K K K Au O K K K Au O K K K Au O K K K Au O K K K Au O K K K Au O K K K Au O K O Y O O Y Y O O Y O Y O O O Y Y O O O Y O Y O O Y Y O O Y O Y O O O Y Y O O O Y O Y O O Y Y O O Y O Y O O O Y Y O O O Y O Y O O Y Y O O Y O Y O O O Y Y O O O Y O Y O O Y Y O O Y O Y O O O Y Y O O O Y", "substrate_atoms": 60, "positions_from_the_learned_potential_A": [[-2.6, 9.4, 7.01], [0.0, 14.29, 8.37], [-0.0, 3.42, 8.65], [-2.6, 7.41, 8.4], [2.59, 5.34, 10.06], [-2.59, 8.98, 10.45], [0.0, 3.67, 12.08], [0.0, 0.0, 12.08], [-2.59, 11.0, 12.08], [-2.59, 9.17, 13.91], [2.59, 5.5, 13.91], [0.0, 0.0, 15.74], [0.0, 3.67, 15.74], [-2.59, 7.33, 15.74], [2.59, 5.5, 17.58], [-2.59, 9.17, 17.58], [0.0, 3.67, 19.41], [0.0, 0.0, 19.41], [2.59, 3.67, 19.41], [-2.59, 9.17, 21.24], [2.59, 5.5, 21.24], [5.17, 7.33, 23.14], [-0.11, 3.63, 23.04], [-2.6, 7.34, 23.1], [2.17, 5.28, 24.81], [-2.47, 9.39, 24.61], [-0.84, 2.85, 27.49], [-4.17, 7.91, 26.49], [2.37, 3.97, 27.06], [-0.95, 13.15, 27.31], [2.59, 9.4, 7.01], [0.0, 6.96, 8.37], [-0.0, 10.75, 8.65], [2.59, 7.41, 8.4], [-2.6, 5.34, 10.06], [2.59, 8.98, 10.45], [-0.0, 11.0, 12.08], [0.0, 7.33, 12.08], [2.59, 11.0, 12.08], [2.59, 9.17, 13.91], [-2.59, 5.5, 13.91], [0.0, 7.33, 15.74], [0.0, 11.0, 15.74], [2.59, 7.33, 15.74], [-2.59, 5.5, 17.58], [2.59, 9.17, 17.58], [0.0, 11.0, 19.41], [0.0, 7.33, 19.41], [2.59, 11.0, 19.41], [2.59, 9.17, 21.24], [-2.59, 5.5, 21.24], [-0.01, 7.29, 22.93], [-0.03, 11.04, 23.14], [2.58, 7.34, 23.19], [-2.68, 5.44, 24.91], [2.47, 9.24, 24.91], [-0.43, 10.21, 26.87], [0.33, 7.27, 26.26], [2.05, 11.28, 27.21], [-1.88, 6.08, 27.97], [0.38, 11.32, 46.75], [-0.86, 6.22, 46.59], [0.58, 7.84, 46.7], [-0.14, 0.27, 46.56], [-0.88, 9.6, 46.4], [-0.86, 2.25, 46.35], [-1.76, 4.22, 46.53], [-2.39, 11.22, 46.19], [-0.91, 12.95, 46.2], [-2.21, 7.75, 46.13], [1.73, 11.23, 45.02], [0.52, 2.46, 44.75], [0.07, 5.82, 44.71], [2.95, 9.3, 44.74], [1.36, 7.75, 44.61], [-3.83, 7.72, 44.68], [2.93, 6.22, 44.45], [0.1, 9.68, 44.45], [0.52, 13.01, 44.47], [1.72, 4.29, 44.34], [-2.27, 7.69, 43.03], [-0.95, 2.47, 42.92], [-2.44, 4.24, 42.95], [-1.94, 11.25, 42.75], [-0.9, 13.24, 42.68], [-0.92, 5.92, 42.68], [0.11, 0.56, 42.63], [0.6, 7.59, 42.46], [-0.88, 9.36, 42.44], [0.41, 4.12, 42.35], [-3.51, 7.52, 41.05], [2.82, 6.13, 40.95], [3.29, 9.48, 40.93], [0.43, 12.93, 40.89], [2.03, 11.41, 40.79], [1.99, 4.08, 40.79], [0.43, 9.89, 40.68], [-1.89, 6.0, 40.64], [-2.36, 9.35, 40.63], [1.67, 7.97, 40.52], [0.42, 4.02, 39.2], [4.29, 6.13, 39.14], [-4.59, 7.9, 39.12], [0.11, 7.59, 38.95], [-0.92, 2.24, 38.88], [-0.92, 9.58, 38.88], [-1.95, 11.56, 38.81], [-2.43, 3.92, 38.64], [-0.94, 5.69, 38.62], [2.92, 7.8, 38.56], [1.68, 3.85, 37.23], [0.52, 9.8, 37.13], [0.06, 13.14, 37.12], [-2.26, 9.26, 37.08], [-3.87, 7.74, 36.97], [1.36, 7.74, 36.97], [-2.26, 6.22, 36.87], [0.06, 2.33, 36.83], [0.53, 5.68, 36.81], [1.68, 11.63, 36.71], [2.93, 7.68, 35.39], [-0.95, 9.79, 35.32], [2.76, 4.23, 35.3], [-1.95, 3.92, 35.14], [-0.92, 5.91, 35.07], [-0.92, 13.24, 35.07], [0.11, 7.89, 34.99], [-4.6, 7.58, 34.83], [-0.89, 2.02, 34.81], [0.42, 11.47, 34.74], [1.69, 7.51, 33.42], [-2.36, 6.13, 33.32], [-1.9, 9.46, 33.32], [0.43, 5.58, 33.27], [2.04, 4.07, 33.14], [1.97, 11.41, 33.12], [0.43, 2.56, 33.09], [3.31, 6.0, 33.02], [2.81, 9.37, 33.02], [-3.5, 7.98, 32.95], [0.42, 11.3, 31.56], [-0.87, 6.07, 31.5], [0.6, 7.85, 31.51], [0.1, 0.3, 31.39], [-0.89, 9.57, 31.24], [-0.99, 2.3, 31.22], [-2.0, 4.25, 31.12], [-2.39, 11.23, 31.02], [-0.9, 13.01, 30.99], [-2.24, 7.76, 30.88], [1.61, 11.07, 29.42], [0.55, 2.52, 29.6], [0.09, 5.78, 29.48], [2.86, 9.22, 29.55], [1.32, 7.71, 29.42], [-3.92, 7.84, 29.58], [2.91, 6.2, 29.39], [0.0, 9.55, 29.22], [0.7, 13.13, 29.29], [1.72, 4.33, 29.09]], "relaxed_positions_A": [[-2.6, 9.4, 7.01], [0.0, 14.29, 8.37], [-0.0, 3.42, 8.65], [-2.6, 7.41, 8.4], [2.59, 5.34, 10.06], [-2.59, 8.98, 10.45], [0.0, 3.67, 12.08], [0.0, 0.0, 12.08], [-2.59, 11.0, 12.08], [-2.59, 9.17, 13.91], [2.59, 5.5, 13.91], [0.0, 0.0, 15.74], [0.0, 3.67, 15.74], [-2.59, 7.33, 15.74], [2.59, 5.5, 17.58], [-2.59, 9.17, 17.58], [0.0, 3.67, 19.41], [0.0, 0.0, 19.41], [2.59, 3.67, 19.41], [-2.59, 9.17, 21.24], [2.59, 5.5, 21.24], [5.18, 7.34, 23.18], [-0.1, 3.61, 22.95], [-2.58, 7.35, 23.09], [2.15, 5.29, 24.84], [-2.43, 9.39, 24.66], [-0.86, 2.85, 27.54], [-4.24, 7.93, 26.44], [2.39, 3.95, 27.04], [-0.91, 13.12, 27.34], [2.59, 9.4, 7.01], [0.0, 6.96, 8.37], [-0.0, 10.75, 8.65], [2.59, 7.41, 8.4], [-2.6, 5.34, 10.06], [2.59, 8.98, 10.45], [0.0, 11.0, 12.08], [0.0, 7.33, 12.08], [2.59, 11.0, 12.08], [2.59, 9.17, 13.91], [-2.59, 5.5, 13.91], [0.0, 7.33, 15.74], [0.0, 11.0, 15.74], [2.59, 7.33, 15.74], [-2.59, 5.5, 17.58], [2.59, 9.17, 17.58], [0.0, 11.0, 19.41], [0.0, 7.33, 19.41], [2.59, 11.0, 19.41], [2.59, 9.17, 21.24], [-2.59, 5.5, 21.24], [-0.0, 7.31, 22.97], [0.02, 11.03, 23.04], [2.59, 7.33, 23.17], [-2.67, 5.45, 24.93], [2.51, 9.2, 24.98], [-0.39, 10.21, 26.88], [0.26, 7.27, 26.24], [2.05, 11.27, 27.2], [-1.91, 6.07, 28.01], [0.39, 11.31, 46.74], [-0.86, 6.21, 46.58], [0.59, 7.83, 46.68], [-0.13, 0.26, 46.55], [-0.87, 9.59, 46.39], [-0.85, 2.23, 46.33], [-1.75, 4.21, 46.51], [-2.38, 11.21, 46.17], [-0.9, 12.94, 46.18], [-2.2, 7.74, 46.12], [1.74, 11.22, 45.0], [0.53, 2.45, 44.73], [0.07, 5.81, 44.69], [2.96, 9.29, 44.73], [1.36, 7.74, 44.6], [-3.82, 7.71, 44.67], [2.94, 6.2, 44.44], [0.11, 9.67, 44.44], [0.53, 12.99, 44.46], [1.73, 4.28, 44.33], [-2.26, 7.67, 43.01], [-0.94, 2.46, 42.91], [-2.43, 4.22, 42.94], [-1.93, 11.24, 42.74], [-0.89, 13.22, 42.67], [-0.92, 5.9, 42.66], [0.12, 0.55, 42.61], [0.61, 7.58, 42.44], [-0.88, 9.34, 42.43], [0.42, 4.11, 42.34], [-3.5, 7.51, 41.03], [2.83, 6.12, 40.93], [3.29, 9.47, 40.92], [0.44, 12.92, 40.87], [2.04, 11.4, 40.77], [2.0, 4.06, 40.77], [0.43, 9.88, 40.67], [-1.89, 5.99, 40.62], [-2.35, 9.34, 40.61], [1.68, 7.95, 40.51], [0.43, 4.0, 39.19], [4.3, 6.12, 39.13], [-4.59, 7.88, 39.1], [0.12, 7.58, 38.94], [-0.91, 2.23, 38.87], [-0.91, 9.56, 38.87], [-1.95, 11.55, 38.79], [-2.42, 3.91, 38.63], [-0.94, 5.68, 38.61], [2.93, 7.79, 38.54], [1.69, 3.84, 37.22], [0.53, 9.78, 37.12], [0.07, 13.13, 37.11], [-2.26, 9.24, 37.06], [-3.86, 7.72, 36.96], [1.37, 7.73, 36.96], [-2.26, 6.2, 36.86], [0.07, 2.32, 36.81], [0.53, 5.67, 36.8], [1.68, 11.61, 36.7], [2.93, 7.67, 35.38], [-0.94, 9.78, 35.31], [2.77, 4.22, 35.29], [-1.94, 3.91, 35.12], [-0.91, 5.89, 35.05], [-0.91, 13.23, 35.05], [0.12, 7.88, 34.98], [-4.59, 7.57, 34.82], [-0.88, 2.01, 34.79], [0.43, 11.45, 34.73], [1.69, 7.5, 33.42], [-2.35, 6.12, 33.29], [-1.89, 9.44, 33.3], [0.44, 5.57, 33.25], [2.05, 4.06, 33.13], [1.98, 11.4, 33.12], [0.44, 2.55, 33.07], [3.32, 5.99, 33.0], [2.81, 9.35, 33.0], [-3.5, 7.96, 32.94], [0.44, 11.28, 31.53], [-0.87, 6.07, 31.49], [0.6, 7.84, 31.5], [0.11, 0.29, 31.38], [-0.89, 9.55, 31.23], [-0.97, 2.3, 31.22], [-1.99, 4.24, 31.1], [-2.38, 11.22, 31.01], [-0.9, 12.99, 30.98], [-2.24, 7.75, 30.86], [1.62, 11.06, 29.44], [0.57, 2.51, 29.59], [0.1, 5.77, 29.45], [2.88, 9.21, 29.54], [1.33, 7.7, 29.45], [-3.93, 7.83, 29.58], [2.92, 6.19, 29.37], [0.01, 9.52, 29.21], [0.72, 13.11, 29.28], [1.73, 4.32, 29.08]], "largest_force_eV_per_A": 0.067}, "notes_on_the_results": {"warnings": ["K₃AuO's bare levels, and so the dipole, are those of its partly filled plane, and may be far from a real surface's. So may the line-up, where the crystals hardly bond.", "The joined cell has rearranged, moving an atom of K in K₃AuO by 2.1 Å, and another search could end elsewhere.", "The crystals have begun to react or mix, and the values include that. These atoms have lost at least half of their shortest bonds to their own crystal, and are bonded to the other: 1 K of K₃AuO (from O to O)."]}, "run_times": ["structure search with the learned potential PET-MAD and D3 (160 atoms): 443 s on 16 vCPUs (AMD EPYC).", "r²SCAN+rVV10 potentials and edges of a bulk crystal in our DFT code, 2 runs (5 to 40 atoms): 5 to 9 s each on 16 vCPUs (AMD EPYC).", "HSE06 band edges of a bulk crystal in our DFT code (5 atoms): 5 s on 16 vCPUs (AMD EPYC).", "HSE06 band edges of a bulk crystal in our DFT code (40 atoms): 12 s on 60 vCPUs (AMD EPYC).", "r²SCAN+rVV10 relaxation of a slab in our DFT code, 5 runs (60 to 160 atoms): 72 to 883 s each on 16 vCPUs (Intel Xeon).", "r²SCAN+rVV10 single point of a slab in our DFT code, 2 runs (160 atoms): 220 to 252 s each on 60 vCPUs (Intel Xeon).", "r²SCAN+rVV10 single point of a slab in our DFT code, 3 runs (60 to 100 atoms): 142 to 195 s each on 16 vCPUs (Intel Xeon)."]}